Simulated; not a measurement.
{"series": "Competing phases: perovskite ATiO₃ with 5 Ca for A in 8 formula units, with its cations in a quasi-random order, stress-free", "what_changes": "A", "about": "These values are gathered from the members' own records, and the series may have further members that aren't given here. A pair of members is compared in the methods that have both. The methods disagree on it if two put it in opposite orders, each by more than any stated margin, and it's otherwise too close to tell if one is within that margin. Signs are counted likewise. A percentage is null where the mean size is within the margin. Agreement between methods doesn't show that they're right.", "quantities": [{"quantity": "its energy over the compounds into which it could split, in meV per formula unit", "methods_and_checks": ["DFT in VASP at 0 K, in small ordered cells, from structures that the learned potential PET-MAD proposed. Each functional has its own relaxations, but for HSE06, which is on the r²SCAN+rVV10 structures. For such cells it has no check against measurements. A doped cell is one arrangement in one shape of cell, either of which can decide the sign of a change."], "members": [{"member": "Ba", "note": "As the cell repeats, its remaining Ba atoms form endless sheets of sites under 4 Å apart. ", "r²SCAN+rVV10": 163.2, "PBEsol": 146.0, "LDA": 173.3, "HSE06": 134.5}, {"member": "Sr", "note": "As the cell repeats, its remaining Sr atoms form endless sheets of sites under 4 Å apart. ", "r²SCAN+rVV10": 68.2, "PBEsol": 59.6, "LDA": 67.0, "HSE06": 59.0}], "agreement": {"margin": 1.5, "all methods": {"on_each_member's_sign": {"agree": 2, "disagree": 0}, "on_each_pair's_order": {"agree": 1, "disagree": 0}}, "PBEsol against r²SCAN+rVV10": {"on_each_member's_sign": {"agree": 2, "disagree": 0}, "on_each_pair's_order": {"agree": 1, "disagree": 0}, "mean_difference": -12.9, "mean_absolute_difference_as_percent_of_the_mean_size": 11.1, "mean_absolute_difference_in_changes_between_members_as_percent_of_their_mean_size": 9.1}, "LDA against r²SCAN+rVV10": {"on_each_member's_sign": {"agree": 2, "disagree": 0}, "on_each_pair's_order": {"agree": 1, "disagree": 0}, "mean_difference": 4.45, "mean_absolute_difference_as_percent_of_the_mean_size": 4.9, "mean_absolute_difference_in_changes_between_members_as_percent_of_their_mean_size": 11.9}, "HSE06 against r²SCAN+rVV10": {"on_each_member's_sign": {"agree": 2, "disagree": 0}, "on_each_pair's_order": {"agree": 1, "disagree": 0}, "mean_difference": -18.9, "mean_absolute_difference_as_percent_of_the_mean_size": 16.4, "mean_absolute_difference_in_changes_between_members_as_percent_of_their_mean_size": 20.5}}}]}